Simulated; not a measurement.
{"formula": "Lu2Rh2O7", "space_group": "Fd-3m", "property": "magnetic ground state among collinear orders", "method": {"name": "r²SCAN", "program": "dft", "known_error": "On oxides and halides that come out as metals without a U in our tests, it told rightly whether a magnet has a net moment or is an antiferromagnet in 25 of 44, and gave moments to 32 of 38 that have no magnetic order. Its competing phases and elements may have used any of our builds. Put on one zero, their energies agreed within 0.13 meV per atom in nine of ten, but about one magnetic run in fifty ended in another state."}, "notes": ["The moments are spins alone, and a site's is that within a sphere whose radius is about 0.4 of its atom's shortest bond. That holds only a third to three quarters of a 4d or 5d ion's spin.", "A label such as O2 counts that element's sites, in the structure's order.", "Without a U, r²SCAN can turn an insulating oxide or halide with moments into a metal.", "r²SCAN can give a metal moments that are too large, or that the real one lacks, and can choose the wrong order."], "caution": "Some of these results are doubtful; see the notes after them.", "structure": {"origin_choice": 2, "cell": {"a": 10.015}, "sites": [["Lu", "16c", 0, 0, 0], ["Rh", "16d", 0.5, 0.5, 0.5], ["O", "8a", 0.125, 0.125, 0.125], ["O", "48f", 0.4119, 0.125, 0.125]], "relaxed_in": "r²SCAN", "starting_structure": "a guess, made by putting other elements into another crystal's structure, and relaxing or resizing it with learned potentials"}, "values": {"magnetic_order": "ferromagnetic", "kind_of_order_is_decided_in_this_method": true, "net_moment_μB_per_formula_unit": 2.0, "magnetisation_T": 0.19, "site_moments_μB": {"Rh": 0.55, "O2": 0.09}, "spin_polarisation_at_fermi_level_percent": -100, "whole_band_gap_of_the_insulating_spin_eV": 2.14, "list_of_orders": [{"order": "parallel spins", "energy_meV_per_magnetic_atom": 0}, {"order": "spins opposed in none of the Rh–Rh pairs at 3.54 Å and half at 6.13 Å (0.6 μB on only 3/4 of the Rh)", "energy_meV_per_magnetic_atom": 15.8}, {"order": "spins opposed in 1/3 of the Rh–Rh pairs at 3.54 Å and 2/3 at 6.13 Å", "energy_meV_per_magnetic_atom": 26}, {"order": "spins opposed in 2/3 of the Rh–Rh pairs at 3.54 Å and 1/3 at 6.13 Å (0.4 μB on Rh)", "energy_meV_per_magnetic_atom": 50}]}, "ground_state": {"method": "r²SCAN", "program": "dft", "energy_above_hull_meV_per_atom": 0}, "notes_on_the_results": {"notes": ["By their coarse meshes of k-points, the list's energies can be several meV off.", "The polarisation is averaged over about 0.1 eV, and is negative since it favours the minority spin.", "This is the lowest state found from six collinear starts. The list's distances and energies, per Rh, are from rougher runs with fewer k-points, on the structure relaxed from parallel spins. With the two compared states relaxed and with the full k-points, the best other state lies 12.8 meV per Rh higher. The list leaves out further states, from +57 up.", "The Rh ions lie on a symmetry axis and, by a rough count from the net moment, may have their d level partly filled, and no run started from a Jahn–Teller distortion that alternates from ion to ion. So r²SCAN could have missed a gap that needs such a distortion, or an order of the orbitals or charges.", "It is a half-metal, with its gap in the majority spin.", "The ground state leaves out spin–orbit coupling, which is strong on Rh, and can change or remove the moments, and with them the order and any gap."]}}